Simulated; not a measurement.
{"series": "Wet etching by H₃O⁺ (hydrolysis), with 3 further water molecules: Si–CH₃, with OH or F on the centre", "what_changes": "the number of F groups on the centre", "about": "These values are gathered from the members' own records, and the series may have further members that aren't given here. A pair of members is compared in the methods that have both. The methods disagree on it if two put it in opposite orders, each by more than any stated margin, and it's otherwise too close to tell if one is within that margin. Signs are counted likewise. A percentage is null where the mean size is within the margin. Agreement between methods doesn't show that they're right.", "quantities": [{"quantity": "the free-energy barrier at 25 °C, in kJ/mol, as the largest rise from the separate reactants, their complex or an intermediate", "methods_and_checks": ["Each cluster is a free molecule, whose name gives the bond that breaks after a dash, or as atoms 1 and 2 of its SMILES, and one step's rate isn't a film's etch rate. The functionals' values are def2-TZVPD single points by PySCF 2.15.1, in SMD water unless another continuum is named, on B3LYP-D4's structures, which a learned potential proposed, and with B3LYP-D4's vibrations. Any CCSD(T) is Psi4 1.11's DLPNO, with MP2's correction to the basis limit and ωB97M-V's solvation. The separate reactants are the cluster alone, and the etchant with its waters, each at 1 mol/L but for water, which is pure. Every method's barrier is along the path whose top is the lowest found by ωB97M-V, though it may start from a minimum beside that path, and every method's highest free energy is on that same path, which needn't be the lowest by the other methods. These calculations missed their check against measurements. ωB97M-V's barriers are 13 kJ/mol (17%) off on average for molecules in water, and order 49 of 53 clearly different pairs rightly, but its differences are about as far off as the measured ones are large. Against films' etch rates it's 27 kJ/mol (30%) off for Si, Ge and their compounds, and 44 (54%) too low for metals' oxides. It orders only 24 of 35 clear pairs of films rightly, and wrongly makes nitride faster than silica in dilute HF, and Ge slower than Si in H₂O₂.", "H₃O⁺ has to stay beside the bond, and one of its own few waters attacks, so its barrier is probably higher than in a bath. ", "Water's own path also runs in such a bath, so a barrier above water's doesn't mean that this etchant slows the step."], "members": [{"member": "Si(OH)₃–CH₃", "note": "Dissociative.", "PBE0-D3(BJ)": 168.1, "r²SCAN-D4": 159.2, "LC-ωPBE-D3(BJ)": 179.9, "CCSD(T)": 185.5, "ωB97M-V in C-PCM": 173.4}, {"member": "Si(OH)₂F–CH₃", "note": "Associative.", "PBE0-D3(BJ)": 188.3, "r²SCAN-D4": 175.6, "LC-ωPBE-D3(BJ)": 192.7, "CCSD(T)": 202.7, "ωB97M-V in C-PCM": 197.9}, {"member": "Si(OH)F₂–CH₃", "note": "Associative.", "PBE0-D3(BJ)": 185.9, "r²SCAN-D4": 171.3, "LC-ωPBE-D3(BJ)": 188.3, "CCSD(T)": 202.1, "ωB97M-V in C-PCM": 197.3}, {"member": "SiF₃–CH₃", "note": "Associative.", "PBE0-D3(BJ)": 178.3, "r²SCAN-D4": 164.7, "LC-ωPBE-D3(BJ)": 182.0, "CCSD(T)": 198.6, "ωB97M-V in C-PCM": 198.5}]}, {"quantity": "the path's highest free energy above the separate reactants at 25 °C, in kJ/mol", "methods_and_checks": ["Each cluster is a free molecule, whose name gives the bond that breaks after a dash, or as atoms 1 and 2 of its SMILES, and one step's rate isn't a film's etch rate. The functionals' values are def2-TZVPD single points by PySCF 2.15.1, in SMD water unless another continuum is named, on B3LYP-D4's structures, which a learned potential proposed, and with B3LYP-D4's vibrations. Any CCSD(T) is Psi4 1.11's DLPNO, with MP2's correction to the basis limit and ωB97M-V's solvation. The separate reactants are the cluster alone, and the etchant with its waters, each at 1 mol/L but for water, which is pure. Every method's barrier is along the path whose top is the lowest found by ωB97M-V, though it may start from a minimum beside that path, and every method's highest free energy is on that same path, which needn't be the lowest by the other methods. These calculations missed their check against measurements. ωB97M-V's barriers are 13 kJ/mol (17%) off on average for molecules in water, and order 49 of 53 clearly different pairs rightly, but its differences are about as far off as the measured ones are large. Against films' etch rates it's 27 kJ/mol (30%) off for Si, Ge and their compounds, and 44 (54%) too low for metals' oxides. It orders only 24 of 35 clear pairs of films rightly, and wrongly makes nitride faster than silica in dilute HF, and Ge slower than Si in H₂O₂.", "H₃O⁺ has to stay beside the bond, and one of its own few waters attacks, so its barrier is probably higher than in a bath. ", "Water's own path also runs in such a bath, so a barrier above water's doesn't mean that this etchant slows the step."], "members": [{"member": "Si(OH)₃–CH₃", "PBE0-D3(BJ)": 168.1, "r²SCAN-D4": 159.2, "LC-ωPBE-D3(BJ)": 179.9, "CCSD(T)": 185.5, "ωB97M-V in C-PCM": 173.4}, {"member": "Si(OH)₂F–CH₃", "PBE0-D3(BJ)": 188.3, "r²SCAN-D4": 175.6, "LC-ωPBE-D3(BJ)": 192.7, "CCSD(T)": 202.7, "ωB97M-V in C-PCM": 197.9}, {"member": "Si(OH)F₂–CH₃", "PBE0-D3(BJ)": 185.9, "r²SCAN-D4": 171.3, "LC-ωPBE-D3(BJ)": 188.3, "CCSD(T)": 202.1, "ωB97M-V in C-PCM": 197.3}, {"member": "SiF₃–CH₃", "PBE0-D3(BJ)": 178.3, "r²SCAN-D4": 164.7, "LC-ωPBE-D3(BJ)": 182.0, "CCSD(T)": 198.6, "ωB97M-V in C-PCM": 198.5}]}]}